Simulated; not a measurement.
{"property": "local vibrational modes of a defect", "host": "wurtzite GaN", "formula": "GaN", "defect": "B on a site of Ga paired with Be on a site of Ga", "symbol": "B_Ga–Be_Ga", "charge": "0", "space_group_of_the_host": "P6_3mc", "series": ["Local modes of Be on a site of Ga paired with another defect, in wurtzite GaN", "Local modes of B_Ga–Be_Ga in wurtzite GaN, by charge", "Local modes of B_Ga–Be_Ga(0) across hosts"], "method": "Every value is calculated by DFT, and not measured, in the plane-wave PAW program VASP 6.6.1, and is in the meta-GGA r²SCAN unless it's under another method's name. The cell has 72 sites, on the lattice of r²SCAN in our DFT code, with one mean-value k-point, a cutoff of 500 eV and the PAW files B_GW, Be, Ga_d_GW and N_GW_new. Each run began with a rough one in PBEsol. The form and spin that it starts from were the lowest at this charge in HSE06, in a search of many sites, shapes and spins in our DFT code, on an earlier build, in which this charge is stable for some Fermi levels. That leaves out states whose carrier spreads into the host's bands. Such a search misses a lower form in about 4% of cases. r²SCAN relaxed that start, and moved each light atom (B#2 and Be#1) by ±0.02 Å along three axes. The other force constants began as the perfect supercell's in r²SCAN, with guessed springs for new bonds. Those that a local mode needs were then calculated, by further moves along it, until at least 95% of it lay along calculated moves. That analysis is by our own code. To compare methods, the screened hybrid HSE06 and the GGAs PBEsol and RPBE were each set to relax the defect in that cell, and to move it there along the highest of those modes, up to three (only the highest of a degenerate set), allowing for a small change in their shape. All keep that one lattice. Each method's own would change its values. There is no dispersion term, spin–orbit coupling, temperature or zero-point expansion of the lattice.", "lab_check": "For modes of heavier atoms, r²SCAN passed a check against 45 measured lines in semiconductors, with none in an oxide. It found no mode for one. Its harmonic values of the rest were 2.0% off on average and 9% at worst, and its changes between defects in one host were 8% off, with the right sign in 269 of the 270 that were over 3%. HSE06 was about 2% off, and PBEsol and RPBE 3 to 4% too low. Over both H and heavier atoms, 45 isotope shifts were 4.6% off. Most of the measured lines were read in abstracts, reviews and tables, and no mode in a gap of the host's bands was among them.", "known_error": "In 95 defects in oxides, nitrides and other crystals with wide gaps, a cell of about twice this size changed local modes by 0.5% on average and 2.6% at most, but for one that relaxed otherwise. A 2×2×2 k-mesh changed those of about 120 defects by 0.2% on average and 3% at most. Harder PAW files at 950 eV changed 115 defects' modes by 0.5% on average and 7% at most. Moving every atom changed three defects' by at most 0.2%. A mode near a band's edge can count as local in one cell and not in another, and one can be missed if it's weakly localised, above all in a gap, or if it lies mostly on a displaced neighbour. Under 1,000 cm⁻¹ HSE06's values, which come from its forces, are now and then rough. ", "definitions": "A local mode here lies outside the perfect crystal's phonon bands (over 1% above their top, or in a gap and 2.5% clear of them), and has at least 30% of its kinetic energy on the light atoms and their neighbours. The defect's other atoms may have modes of their own, which are given apart, and only where they were calculated and lie over 2% above the bands. The point group is that of the atoms within about 3 Å of the defect, to 0.05 Å. Modes that it makes degenerate are given as one, at their mean, since the cell's shape and its k-points can split them, and can lower the point group too. Wavenumbers are harmonic unless they're called anharmonic, and are for each element's commonest isotope. Whether a mode shows in infrared absorption or Raman scattering isn't calculated. A light atom's force constants and own wavenumbers are with every other atom held, along its three principal axes, and aren't lines of a spectrum. Its quartiles are those of the wavenumbers among which its kinetic energy along that axis is shared once all atoms move. Inside the host's bands these are rough, since they rest mostly on the perfect crystal's force constants, and are no sharp lines. A small v is a vacancy.", "structure_in_r²SCAN": {"shape": "One Be lies 0.45 Å from a 4-fold site of Ga, with 3 N at 1.69 to 1.71 Å. One B lies on a 4-fold site of Ga, with 4 N at 1.60 to 1.67 Å. Those two atoms are 3.62 Å apart.", "point_group": "Cs", "atoms_Å": {"Be#1": "0.000 0.000 0.000", "B#2": "-1.645 0.938 3.086", "N#3": "-0.289 0.161 2.752", "N#4": "-2.958 0.138 2.501", "N#5": "-1.613 2.489 2.502", "N#6": "-1.618 0.928 4.757", "N#7": "-1.457 0.839 -0.203", "N#8": "1.463 0.851 -0.180", "N#9": "0.003 -1.700 -0.184"}, "largest_force_left_eV/Å": 0.01}, "electrons_in_r²SCAN": {"net_spin_μB": 1, "moments_in_the_atoms'_spheres_μB": {"N#3": 0.57, "N#6": 0.08}, "least_gap_within_one_spin_at_the_k_point_eV": 1.1, "energies_of_other_net_spins_above_it_unrelaxed_eV": {"3 μB": 3.51}}, "top_of_the_host's_phonon_bands_in_r²SCAN": "742 cm⁻¹, from the force constants of a perfect cell of 156 sites. Those lack the long-range field of the longest longitudinal optical waves, which may lie higher, or in a gap. Without that field a gap among the optical bands can also close, and a mode in it then isn't listed.", "local_modes": [{"r²SCAN_wavenumber_cm⁻¹": 801, "degeneracy": 1, "lies": "8% above the host's phonon bands", "motion": "It's shared by Be#1 and B#2.", "shares_of_its_kinetic_energy": {"Be#1": 0.31, "B#2": 0.23, "N#7": 0.14, "N#3": 0.06, "N#8": 0.04, "N#6": 0.03, "N#5": 0.03, "N#4": 0.02, "N#9": 0.02}, "moves_for_a_longest_of_1": {"Be#1": "0.93 -0.35 0.04", "B#2": "0.70 -0.33 0.04", "N#3": "-0.32 0.16 0.01", "N#4": "-0.05 0.21 0.00", "N#5": "-0.22 -0.09 -0.01", "N#6": "-0.20 0.09 -0.12", "N#7": "-0.47 0.23 0.09", "N#8": "-0.27 0.00 -0.05", "N#9": "-0.17 0.11 -0.04"}, "changes_of_bonds_with_those_moves": {"B#2–N#3": -1.09, "B#2–N#4": 0.35, "B#2–N#5": 0.22, "B#2–N#6": -0.18, "Be#1–N#7": 1.49, "Be#1–N#8": -0.85, "Be#1–N#9": -0.46}, "direction_of_Be#1's_move": "87° from the c axis", "isotopes_in_r²SCAN": [{"change": "¹⁰B in place of ¹¹B at B#2", "wavenumber_cm⁻¹": 819, "shift_cm⁻¹": 17.5}, {"change": "¹⁵N in place of ¹⁴N at N#7", "wavenumber_cm⁻¹": 799, "shift_cm⁻¹": -2.7}], "by_method_cm⁻¹": {"r²SCAN": 801, "HSE06": 821, "PBEsol": 796, "RPBE": 809}, "methods'_range_as_%_of_their_mean": 3.1}, {"r²SCAN_wavenumber_cm⁻¹": 791, "degeneracy": 1, "lies": "7% above the host's phonon bands", "motion": "It's shared by Be#1 and B#2.", "shares_of_its_kinetic_energy": {"B#2": 0.32, "Be#1": 0.24, "N#7": 0.06, "N#3": 0.06, "N#8": 0.06, "N#6": 0.05, "N#4": 0.04, "N#5": 0.04}, "moves_for_a_longest_of_1": {"Be#1": "0.96 -0.08 0.00", "B#2": "-0.87 0.47 0.14", "N#3": "0.33 -0.19 -0.02", "N#4": "0.16 -0.23 -0.18", "N#5": "0.27 0.00 -0.16", "N#6": "0.30 -0.16 0.13", "N#7": "-0.38 0.12 0.02", "N#8": "-0.37 -0.08 0.00", "N#9": "-0.19 0.03 0.02"}, "changes_of_bonds_with_those_moves": {"B#2–N#3": 1.37, "B#2–N#4": -0.37, "B#2–N#5": -0.31, "Be#1–N#7": 1.24, "Be#1–N#8": -1.14, "Be#1–N#9": -0.12}, "direction_of_B#2's_move": "82° from the c axis", "isotopes_in_r²SCAN": [{"change": "¹⁰B in place of ¹¹B at B#2", "wavenumber_cm⁻¹": 796, "shift_cm⁻¹": 5.3}], "by_method_cm⁻¹": {"r²SCAN": 791, "HSE06": 805, "PBEsol": 776, "RPBE": 794}, "methods'_range_as_%_of_their_mean": 3.8}, {"r²SCAN_wavenumber_cm⁻¹": 781, "degeneracy": 1, "lies": "5% above the host's phonon bands, but so near them that the longest longitudinal optical waves, which the cell lacks, may reach it", "shares_of_its_kinetic_energy": {"Be#1": 0.46, "N#9": 0.12, "N#8": 0.1, "N#7": 0.06, "B#2": 0.05}, "moves_for_a_longest_of_1": {"Be#1": "0.22 0.97 -0.01", "B#2": "0.25 0.15 -0.03", "N#3": "-0.10 -0.08 0.00", "N#4": "-0.04 -0.06 0.04", "N#5": "-0.10 -0.01 0.02", "N#6": "-0.09 -0.08 -0.01", "N#7": "0.02 -0.29 -0.02", "N#8": "-0.20 -0.31 -0.04", "N#9": "-0.05 -0.41 0.04"}, "changes_of_bonds_with_those_moves": {"B#2–N#3": -0.19, "B#2–N#4": 0.3, "B#2–N#5": -0.17, "Be#1–N#7": -0.45, "Be#1–N#8": -1.01, "Be#1–N#9": 1.37}, "direction_of_Be#1's_move": "90° from the c axis", "isotopes_in_r²SCAN": [{"change": "¹⁰B in place of ¹¹B at B#2", "wavenumber_cm⁻¹": 785, "shift_cm⁻¹": 3.2}], "by_method_cm⁻¹": {"r²SCAN": 781, "HSE06": 793, "PBEsol": 755, "RPBE": 786}, "methods'_range_as_%_of_their_mean": 4.8}, {"r²SCAN_wavenumber_cm⁻¹": 757, "degeneracy": 1, "lies": "2% above the host's phonon bands, but so near them that the longest longitudinal optical waves, which the cell lacks, may reach it", "shares_of_its_kinetic_energy": {"B#2": 0.38, "N#6": 0.12, "N#3": 0.09, "N#4": 0.05, "Be#1": 0.05, "N#5": 0.04}, "moves_for_a_longest_of_1": {"Be#1": "-0.14 -0.36 0.01", "B#2": "0.42 0.91 0.04", "N#3": "-0.18 -0.39 -0.01", "N#4": "0.01 -0.30 0.10", "N#5": "-0.20 -0.08 -0.16", "N#6": "-0.22 -0.46 0.03", "N#7": "-0.05 -0.03 0.00", "N#8": "0.12 0.09 0.00", "N#9": "0.01 0.20 -0.03"}, "changes_of_bonds_with_those_moves": {"B#2–N#3": 0.13, "B#2–N#4": 0.89, "B#2–N#5": -0.87, "Be#1–N#8": 0.45, "Be#1–N#9": -0.55}, "direction_of_B#2's_move": "88° from the c axis", "isotopes_in_r²SCAN": [{"change": "¹⁰B in place of ¹¹B at B#2", "wavenumber_cm⁻¹": 771, "shift_cm⁻¹": 13.5}]}, {"r²SCAN_wavenumber_cm⁻¹": 483, "degeneracy": 1, "lies": "in the gap between the host's phonon bands, from 342 to 538 cm⁻¹", "shares_of_its_kinetic_energy": {"N#3": 0.23, "N#4": 0.14, "N#5": 0.13, "B#2": 0.11, "N#6": 0.1, "Be#1": 0.08, "N#7": 0.04}, "moves_for_a_longest_of_1": {"Be#1": "-0.30 0.19 -0.65", "B#2": "-0.20 0.10 0.75", "N#3": "-0.35 0.20 -0.91", "N#4": "-0.23 0.13 0.72", "N#5": "-0.24 0.11 0.70", "N#6": "0.21 -0.11 0.60", "N#7": "-0.35 0.22 -0.10", "N#8": "-0.16 0.08 -0.22", "N#9": "-0.14 0.09 -0.23"}, "changes_of_bonds_with_those_moves": {"B#2–N#3": 0.17, "B#2–N#6": -0.14}, "isotopes_in_r²SCAN": [{"change": "¹⁰B in place of ¹¹B at B#2", "wavenumber_cm⁻¹": 485, "shift_cm⁻¹": 2.3}]}, {"r²SCAN_wavenumber_cm⁻¹": 454, "degeneracy": 1, "lies": "in the gap between the host's phonon bands, from 342 to 538 cm⁻¹", "shares_of_its_kinetic_energy": {"N#7": 0.29, "Be#1": 0.2, "N#8": 0.12, "N#9": 0.07, "N#4": 0.03, "N#6": 0.02}, "moves_for_a_longest_of_1": {"Be#1": "0.91 -0.40 0.09", "B#2": "-0.04 -0.12 0.19", "N#3": "-0.07 -0.06 -0.17", "N#4": "-0.10 -0.09 0.25", "N#5": "-0.07 -0.03 0.24", "N#6": "0.07 -0.11 0.24", "N#7": "0.77 -0.43 0.42", "N#8": "0.59 0.05 -0.23", "N#9": "0.29 -0.36 -0.16"}, "isotopes_in_r²SCAN": [{"change": "¹⁵N in place of ¹⁴N at N#7", "wavenumber_cm⁻¹": 449, "shift_cm⁻¹": -5.1}]}, {"r²SCAN_wavenumber_cm⁻¹": 452, "degeneracy": 1, "lies": "in the gap between the host's phonon bands, from 342 to 538 cm⁻¹", "shares_of_its_kinetic_energy": {"N#9": 0.16, "N#8": 0.16, "Be#1": 0.14, "B#2": 0.09, "N#4": 0.07, "N#5": 0.06, "N#3": 0.06, "N#6": 0.03, "N#7": 0.02}, "moves_for_a_longest_of_1": {"Be#1": "0.49 0.87 0.00", "B#2": "0.40 0.60 0.02", "N#3": "0.29 0.43 0.00", "N#4": "0.33 0.45 0.01", "N#5": "0.26 0.48 0.02", "N#6": "0.22 0.28 0.03", "N#7": "0.15 0.27 0.00", "N#8": "0.57 0.54 -0.36", "N#9": "0.18 0.78 0.36"}, "changes_of_bonds_with_those_moves": {"B#2–N#4": 0.13, "B#2–N#5": -0.12}, "isotopes_in_r²SCAN": [{"change": "¹⁰B in place of ¹¹B at B#2", "wavenumber_cm⁻¹": 456, "shift_cm⁻¹": 3.8}]}, {"r²SCAN_wavenumber_cm⁻¹": 451, "degeneracy": 1, "lies": "in the gap between the host's phonon bands, from 342 to 538 cm⁻¹", "shares_of_its_kinetic_energy": {"B#2": 0.13, "N#4": 0.13, "N#9": 0.12, "N#5": 0.1, "N#3": 0.09, "Be#1": 0.09, "N#8": 0.08, "N#6": 0.05}, "moves_for_a_longest_of_1": {"Be#1": "-0.28 -0.85 0.09", "B#2": "0.65 0.75 0.09", "N#3": "0.50 0.54 -0.06", "N#4": "0.56 0.65 0.17", "N#5": "0.45 0.65 0.06", "N#6": "0.37 0.40 0.14", "N#7": "0.04 -0.27 0.08", "N#8": "-0.41 -0.50 0.28", "N#9": "-0.11 -0.76 -0.33"}, "isotopes_in_r²SCAN": [{"change": "¹⁰B in place of ¹¹B at B#2", "wavenumber_cm⁻¹": 452, "shift_cm⁻¹": 0.7}]}, {"r²SCAN_wavenumber_cm⁻¹": 441, "degeneracy": 1, "lies": "in the gap between the host's phonon bands, from 342 to 538 cm⁻¹", "shares_of_its_kinetic_energy": {"Be#1": 0.32, "B#2": 0.1, "N#6": 0.07, "N#5": 0.07, "N#4": 0.07, "N#3": 0.06, "N#9": 0.05, "N#8": 0.04}, "moves_for_a_longest_of_1": {"Be#1": "-0.10 0.11 0.99", "B#2": "0.29 -0.25 0.31", "N#3": "0.27 -0.23 -0.01", "N#4": "0.20 -0.15 0.26", "N#5": "0.16 -0.22 0.26", "N#6": "0.21 -0.16 0.28", "N#7": "-0.05 0.04 0.13", "N#8": "-0.09 0.00 0.26", "N#9": "-0.02 0.15 0.28"}, "direction_of_Be#1's_move": "8° from the c axis", "isotopes_in_r²SCAN": [{"change": "¹⁰B in place of ¹¹B at B#2", "wavenumber_cm⁻¹": 444, "shift_cm⁻¹": 2.9}]}, {"r²SCAN_wavenumber_cm⁻¹": 438, "degeneracy": 1, "lies": "in the gap between the host's phonon bands, from 342 to 538 cm⁻¹", "shares_of_its_kinetic_energy": {"Be#1": 0.25, "N#3": 0.17, "B#2": 0.14, "N#5": 0.08, "N#4": 0.08, "N#6": 0.05, "N#8": 0.03, "N#7": 0.02, "N#9": 0.02}, "moves_for_a_longest_of_1": {"Be#1": "0.03 0.02 -1.00", "B#2": "0.55 -0.41 -0.01", "N#3": "0.53 -0.38 -0.03", "N#4": "0.39 -0.23 0.00", "N#5": "0.32 -0.33 0.01", "N#6": "0.29 -0.21 0.02", "N#7": "-0.06 0.04 -0.23", "N#8": "0.09 0.03 -0.25", "N#9": "0.03 -0.03 -0.23"}, "direction_of_Be#1's_move": "2° from the c axis", "isotopes_in_r²SCAN": [{"change": "¹⁰B in place of ¹¹B at B#2", "wavenumber_cm⁻¹": 440, "shift_cm⁻¹": 1.8}]}, {"r²SCAN_wavenumber_cm⁻¹": 359, "degeneracy": 1, "lies": "in the gap between the host's phonon bands, from 342 to 538 cm⁻¹", "shares_of_its_kinetic_energy": {"N#3": 0.53, "B#2": 0.1, "N#6": 0.06, "Be#1": 0.03}, "moves_for_a_longest_of_1": {"Be#1": "0.04 -0.02 0.27", "B#2": "0.08 -0.04 -0.47", "N#3": "0.08 -0.04 -1.00", "N#4": "-0.04 0.00 -0.14", "N#5": "-0.01 0.03 -0.15", "N#6": "0.15 -0.09 -0.28", "N#8": "0.05 0.00 -0.02"}, "changes_of_bonds_with_those_moves": {"B#2–N#3": 0.11, "B#2–N#6": 0.2}, "isotopes_in_r²SCAN": [{"change": "¹⁰B in place of ¹¹B at B#2", "wavenumber_cm⁻¹": 361, "shift_cm⁻¹": 1.5}, {"change": "¹⁵N in place of ¹⁴N at N#3", "wavenumber_cm⁻¹": 353, "shift_cm⁻¹": -6.5}]}], "light_atoms_in_r²SCAN": [{"atom": "B#2", "neighbours_Å": {"N#3": 1.598, "N#4": 1.645, "N#5": 1.658, "N#6": 1.671}, "principal_axes": [{"axis": "-0.91 0.41 0.08", "force_constant_eV/Å²": 19.1, "own_wavenumber_cm⁻¹": 687, "quartiles_cm⁻¹": [480, 790, 790]}, {"axis": "0.42 0.91 0.06", "force_constant_eV/Å²": 16.2, "own_wavenumber_cm⁻¹": 632, "quartiles_cm⁻¹": [450, 630, 760]}, {"axis": "0.04 -0.09 1.00", "force_constant_eV/Å²": 13.2, "own_wavenumber_cm⁻¹": 571, "quartiles_cm⁻¹": [480, 540, 690]}]}, {"atom": "Be#1", "neighbours_Å": {"N#7": 1.694, "N#8": 1.702, "N#9": 1.71}, "principal_axes": [{"axis": "0.95 -0.29 0.04", "force_constant_eV/Å²": 15.4, "own_wavenumber_cm⁻¹": 681, "quartiles_cm⁻¹": [450, 790, 800]}, {"axis": "0.30 0.96 -0.01", "force_constant_eV/Å²": 14.5, "own_wavenumber_cm⁻¹": 662, "quartiles_cm⁻¹": [450, 760, 780]}, {"axis": "-0.03 0.02 1.00", "force_constant_eV/Å²": 7.5, "own_wavenumber_cm⁻¹": 476, "quartiles_cm⁻¹": [440, 440, 480]}]}], "bonds_by_method_Å": {"mean from B#2 to N#3, N#4 and N#5": {"r²SCAN": 1.634, "HSE06": 1.634, "PBEsol": 1.631, "RPBE": 1.625}, "mean from Be#1 to N#7, N#8 and N#9": {"r²SCAN": 1.702, "HSE06": 1.704, "PBEsol": 1.715, "RPBE": 1.7}}, "host_crystal": {"primitive_cell_Å": ["3.1839 0.0000 0.0000", "-1.5920 2.7574 0.0000", "0.0000 0.0000 5.1846"], "supercell_matrices": {"72 sites": [[-2, 1, 1], [2, -1, 1], [3, 3, 1]]}}, "run_times": ["r²SCAN relaxation, force constants and local modes, in VASP, in the small cell (72 atoms): 12,650 s on 16 vCPUs (Intel Xeon).", "HSE06 relaxation and displacements, in VASP, in the small cell (72 atoms): 5,123 s on 32 vCPUs (AMD EPYC).", "PBEsol relaxation and displacements, in VASP, in the small cell (72 atoms): 1,195 s on 16 vCPUs (AMD EPYC).", "RPBE relaxation and displacements, in VASP, in the small cell (72 atoms): 2,104 s on 16 vCPUs (AMD EPYC).", "r²SCAN single point at another spin, in VASP, in the small cell (72 atoms): 250 s on 16 vCPUs (AMD EPYC)."]}